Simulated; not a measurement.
{"subject": "a clean grain boundary", "material": "HfN (rock salt)", "boundary": "Σ3 (11-1)/(-1-15)[1-10] asymmetric tilt boundary", "method": "Plane-wave PAW DFT in our DFT code, at 0 K, without vibrations or spin–orbit coupling. The cell is a periodic bicrystal of 58 atoms, with two equivalent boundaries about 13 Å apart. r²SCAN relaxed its atoms (to 0.01 eV/Å, from a shaken start in place of the program's test for saddles) and its third vector, with the other two held at r²SCAN's bulk lattice. The boundary's energy is the bicrystal's excess over the perfect crystal, on the same k-points in the plane. The work of separation is the energy to part one boundary into two faces in the same repeat, so it has no plastic work and no larger reconstruction. The faces are as the cut leaves them, and may keep part of the boundary. r²SCAN relaxed the faces on a coarser mesh, and their energy is on the bicrystal's. The values in PBEsol and RPBE are single points on r²SCAN's structures, scaled evenly to each method's own bulk volume. The bicrystal's mesh has 138 k-points, a Gaussian smearing of 0.15 eV is extrapolated to none, and the smooth cutoff's middle is 510 eV in r²SCAN, 480 eV in PBEsol and 480 eV in RPBE. The search for lower electronic states was on for these energies.", "search": "Potentials only proposed the structures. 1,327 trials, many with annealing, varied the grains' slide and the boundary's number of atoms, in repeats of up to 2 coincidence cells, at the crystal's own composition. Most ran on the learned potential NEP89, and the learned potential PET-MAD ranked the best. The first two searches, which were independent, ended on the same energy. r²SCAN relaxed 4 candidates, and this is the lowest that ended soundly, or the simplest within 0.003 J/m² plus 0.7% of it. The cut is the weakest that the potential found among 31 flat and wavy ones.", "lab_check": "Our energies of conducting compounds' boundaries have no lab check, as we found no usable measurement.", "our_tests": "These are of samples from all our crystals. Of 62 boundaries searched again, about three times as long and from other seeds, 4 fell by 3 to 5% in energy and no other by over 1%. In 30, grains 1.7 times as thick changed the energy by 1.3% on average (at most 6.5%), and the excess volume by 0.03 Å (10% of its mean). Relaxing 13 again, with no symmetry and the program's own tolerances and test for saddles, left 12 within 0.5%, while one grain of the other transformed. On six, VASP's r²SCAN was within 3% of our DFT code's in the work of separation, and in the energy within 4%, or 0.003 J/m² for a twin of 0.02.", "doubts": ["Its work of separation is an upper bound, as a larger repeat or a further search may find a weaker cut."], "geometry": {"disorientation_deg": 60.0, "lower_grain's_directions": {"x": "[1-10]", "y": "[-1-1-2]"}, "r²SCAN_lattice_constants_A": [4.525, 4.525, 4.525], "in_series": ["the misorientation of the (111) twin, on other planes through [1-10], at 70.5° (the plane's inclination to (111))"]}, "boundary_energy_J_m2": {"r²SCAN": 1.593, "PBEsol": 2.043, "RPBE": 1.367}, "work_of_separation_J_m2": {"r²SCAN": 2.83, "PBEsol": 2.94, "RPBE": 2.21}, "agreement": "The methods agree on the sign of the boundary's energy, and span 42% of r²SCAN's value. The methods agree on the sign of the work of separation, and span 26% of r²SCAN's value.", "r²SCAN_plain_faces": {"about": "r²SCAN relaxed the perfect crystal's slab, 14 Å thick or more and in its smallest repeat, at the flat cut on this plane that the potential found weakest. Where the grains' planes differ, it's the mean of their two slabs. The work to those faces is the work of that cleaving less the boundary's energy.", "work_of_cleaving_the_perfect_crystal_J_m2": 4.6, "work_of_separation_to_those_faces_J_m2": 3.0}, "r²SCAN_form": {"about": "A bond joins unlike atoms within 2.83 Å, so any between like atoms go uncounted. An atom is disturbed if its nearest shells, of twelve or more atoms, lie, as a root mean square, over a tenth of the shortest bond from their places in either grain. A hole's radius is the distance from its middle to the nearest nucleus. Counts are for one boundary.", "excess_volume_A3_per_A2": 0.81, "repeat_in_coincidence_cells": 1, "repeat's_area_A2": 26.6, "the_boundary's_plane_is": "no mirror or glide plane", "disturbed_atoms_per_nm2": 48.9, "net_bonds_missing_per_nm2": 22.6, "bonds_cut_in_separation_per_nm2": 18.8, "shortest_distances_A": {"bicrystal": {"Hf–Hf": 3.06, "Hf–N": 2.1, "N–N": 3.02}, "bulk": {"Hf–Hf": 3.2, "Hf–N": 2.26, "N–N": 3.2}}, "roomiest_hole's_radius_A": {"bicrystal": 2.15, "bulk": 1.96}}, "r²SCAN_sites": {"about": "The 12 most disturbed of the boundary's unlike sites, and then the bulk's.", "columns": ["element", "height_over_the_boundary_A", "in_each_repeat", "bonds", "shortest_bond_A", "mean_bond_A", "voronoi_volume_A3", "bader_charge_e"], "rows": [["Hf", -0.64, 1, 4, 2.1, 2.24, 15.7, 1.63], ["N", 0.71, 1, 4, 2.1, 2.14, 14.1, -1.84], ["Hf", -0.66, 1, 4, 2.24, 2.27, 15.8, 1.32], ["N", -2.09, 1, 4, 2.12, 2.15, 14.9, -1.79], ["Hf", 1.0, 1, 5, 2.15, 2.22, 13.5, 2.1], ["N", 1.44, 1, 6, 2.24, 2.28, 11.9, -2.02], ["N", 2.46, 1, 5, 2.18, 2.21, 13.2, -1.92], ["Hf", 1.97, 1, 5, 2.24, 2.27, 13.6, 1.62], ["N", -2.02, 1, 6, 2.19, 2.27, 11.6, -1.97], ["Hf", -3.12, 1, 6, 2.12, 2.25, 11.4, 2.2], ["N", -1.98, 1, 5, 2.21, 2.22, 13.2, -1.9], ["Hf", 2.75, 1, 6, 2.18, 2.25, 11.4, 2.16], ["Hf", "bulk", null, 6, 2.26, 2.26, 11.6, 2.02], ["N", "bulk", null, 6, 2.26, 2.26, 11.6, -2.02]]}, "r²SCAN_other_forms": [{"repeat_in_coincidence_cells": 1, "boundary_energy_J_m2": 1.667, "excess_volume_A3_per_A2": 0.85}, {"repeat_in_coincidence_cells": 1, "boundary_energy_J_m2": 1.679, "excess_volume_A3_per_A2": 0.74}], "r²SCAN_structure": {"about": "The relaxed bicrystal, in Cartesian Å. One boundary lies at z = 13.44, and the other at about -1.", "cell": [[3.2, 0.0, 0.0], [1.6, 8.314, 0.0], [-1.6, -2.055, 26.881]], "atoms": ["N 4.00 5.14 1.09", "N 2.40 7.88 1.13", "N 2.40 2.24 1.20", "Hf 2.40 4.10 2.23", "Hf 0.80 1.40 2.32", "Hf 4.00 6.96 2.34", "N 2.40 5.99 3.64", "N 0.80 3.24 3.64", "N 2.40 0.47 3.69", "Hf 0.80 5.08 4.99", "Hf 2.40 2.32 4.99", "Hf 2.40 7.85 5.01", "N 0.80 1.40 6.27", "N 2.40 4.16 6.28", "N 4.00 6.92 6.29", "Hf 2.40 0.47 7.54", "Hf 2.40 6.00 7.56", "Hf 0.80 3.23 7.57", "N 0.80 -0.47 8.86", "N 0.80 5.07 8.91", "N 2.40 2.32 8.92", "Hf 0.80 1.35 10.21", "Hf 4.00 6.92 10.23", "Hf 2.40 4.21 10.32", "N 2.40 6.07 11.35", "N 2.40 0.44 11.42", "N 0.80 3.17 11.46", "Hf 0.80 -0.52 12.78", "Hf 2.40 2.40 12.80", "N 2.40 4.00 14.16", "Hf 0.80 5.40 14.44", "N 2.40 7.00 14.88", "Hf 2.40 0.25 15.41", "N 0.80 1.75 15.91", "Hf 2.40 3.21 16.19", "N 0.80 4.85 16.58", "Hf 2.40 6.38 17.04", "N -0.80 -0.41 17.55", "Hf 0.80 1.12 18.02", "N 2.40 2.67 18.42", "Hf 0.80 4.21 18.84", "N 2.40 5.76 19.22", "Hf -0.80 -1.03 19.72", "N 0.80 0.50 20.22", "Hf 2.40 2.05 20.60", "N 0.80 3.59 21.01", "Hf 2.40 5.14 21.41", "N -0.80 -1.64 21.89", "Hf 0.80 -0.13 22.40", "N 2.40 1.41 22.86", "Hf 0.80 3.05 23.25", "N 2.40 4.51 23.53", "Hf 0.80 6.00 24.03", "N 0.80 -0.74 24.55", "Hf -0.80 0.86 24.99", "N 0.80 2.26 25.28", "Hf 0.80 3.86 26.64", "Hf 0.80 -1.53 26.65"]}, "run_times": ["search for the boundary's low forms, on the learned potential NEP89 (in LAMMPS) and the learned potential PET-MAD, 2 runs: 745 to 750 s each on 16 vCPUs (AMD EPYC).", "r²SCAN relaxation of the bulk, in our DFT code (2 atoms): 20 s on 16 vCPUs (AMD EPYC).", "r²SCAN relaxation of one form of the boundary, with single points of it and of the perfect crystal, in our DFT code, 3 runs (56 to 64 atoms): 622 to 847 s each on 16 vCPUs (Intel Xeon, Intel Xeon 6975P-C).", "r²SCAN relaxation of one form of the boundary, with single points of it and of the perfect crystal, in our DFT code (132 atoms): 1,274 s on 32 vCPUs (AMD EPYC 9755).", "r²SCAN single points of the bicrystal and the perfect crystal, in our DFT code, in which at least one calculation stopped for want of memory: 1,402 s on 16 vCPUs (AMD EPYC).", "r²SCAN single points of the bicrystal and the perfect crystal, in our DFT code (58 atoms): 3,928 s on 32 vCPUs (Intel Xeon).", "search for the weakest cut, on the learned potential PET-MAD (58 atoms): 46 s on 16 vCPUs (AMD EPYC).", "r²SCAN relaxation and single point of the cleaved cell, in our DFT code (58 atoms): 3,228 s on 16 vCPUs (Intel Xeon).", "PBEsol relaxation of the bulk, in our DFT code (2 atoms): 17 s on 16 vCPUs (AMD EPYC).", "PBEsol single points of the bicrystal and the perfect crystal, in our DFT code (58 atoms): 64 s on one H100.", "PBEsol single point of the cleaved cell, in our DFT code (58 atoms): 30 s on one H100.", "RPBE relaxation of the bulk, in our DFT code (2 atoms): 18 s on 16 vCPUs (AMD EPYC).", "RPBE single points of the bicrystal and the perfect crystal, in our DFT code (58 atoms): 53 s on one H100.", "RPBE single point of the cleaved cell, in our DFT code (58 atoms): 25 s on one H100.", "r²SCAN single points of the bicrystal and the perfect crystal, in our DFT code, 2 runs (56 to 64 atoms): 114 to 142 s each on one H100.", "search for the perfect crystal's weakest flat cut, on the learned potential PET-MAD (12 atoms): 19 s on 8 vCPUs (Intel Xeon).", "r²SCAN relaxation and single point of the cleaved cell, in our DFT code (12 atoms): 278 s on 8 vCPUs (AMD EPYC).", "r²SCAN relaxation and single point of the cleaved cell, in our DFT code (34 atoms): 39 s on one H100."]}